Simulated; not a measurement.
{"reaction": "Ru(chd)(CO)2 + SiH3NHSiH3 → RuH(N(SiH3)2)(chd)(CO)2", "site": "SiH3NHSiH3 stands for an imide bridge. The surface is silicon nitride.", "fragment": "Ru(chd)(CO)2 is a fragment of the precursor Ru(chd)(CO)3, and the cost of making it is left out.", "what": "Oxidative addition. It breaks H–N, and makes Ru–H and Ru–N.", "abbreviations": {"chd": "1,3-cyclohexadiene, C6H8"}, "about": "In area-selective deposition, unwanted growth often starts at a few sites or flaws of the surface that should stay bare. This is one first reaction at such a site, of a precursor, a fragment of one, an inhibitor, a co-reactant or a by-product. The second reactant is a small molecule that stands for one site of a surface, and its other groups only cap the bonds that would go on into the solid. It's free in the gas, so it lacks the solid's stiffness, crowding and neighbouring sites, and a cap that bends round and binds can set a value or a trend. Each molecule is taken as a monomer, though some dimerise, as many of Al's do. The entropies and rates are those of two free molecules, so they don't give a chance of sticking to a surface. The reaction was listed by rule, so the same pair may react faster in another way, and its molecules may never have been made. A complex may be held by a cap, and needn't be the lowest. Formulas show which atoms were joined at the start, and no multiple bonds.", "method": {"program": "PySCF 2.15.1, in Gaussian basis sets with density fitting. Elements beyond Kr have scalar-relativistic core potentials, and lighter ones no relativity.", "search": "The learned potential OrbMol-v2 searched each molecule's shapes, conformers and spins. It sought the path from random guesses with the bonds half made, and by drawing the free molecules together, and followed each saddle down on both sides. Isomers of one complex are taken to interconvert freely.", "structures": "The lowest few forms of each molecule and the lowest path's saddles were relaxed in ωB97X-D3(BJ), in def2-TZVP with def2-SVP on C and H. So were that path's intermediates, and the reactants' complex and the deepest one where the potential binds them by over 34 kJ/mol, in one whole spin. That functional also gave the harmonic vibrations (by finite differences), the dipoles, the Mayer bond orders and the Hirshfeld charges, whose free atoms are spherical, spin-restricted Hartree–Fock ones.", "energies": "Single points on those structures in def2-TZVPD, with no counterpoise correction. ωB97M-V is the main method, and each molecule has the spin that is lowest in it. Open shells are unrestricted, and so is a singlet saddle, pair's complex or molecule with a partly filled d shell, where ωB97X-D3(BJ) finds that lower. Those states were tested for stability only in that functional, from which the others start. The d⁰ molecules of Cr, Ru and Os were tested too, unless a doubt says otherwise, but are taken as open shells only where all four functionals prefer that by 8 kJ/mol or more, since exact exchange favours it. Other singlet molecules are restricted and untested. r²SCAN has no exact exchange, and usually puts barriers too low. Spin–orbit coupling is left out, but for the levels of free O, OH and halogen atoms, which are from separate first-order PBE0 runs in our DFT code.", "thermal_terms": "Ideal gases at 1 bar, of rigid rotors with unscaled harmonic vibrations, each in one conformer. The entropy of modes under about 100 cm⁻¹ is damped by Grimme's formula. All the methods share these terms.", "rates": "Transition-state theory from the free reactants over each saddle, with Eckart's tunnelling. That is in series with their meeting, as hard spheres 5 Å across, and with the products' parting, by detailed balance with such a meeting (or for a single product, with its falling apart at kT/h). They're forward rates, in the limit of high pressure, with any complex in a steady state. An error of 10 kJ/mol changes one eightfold at 300 °C. The shared entropies' error can be tenfold too, and isn't in the spread."}, "known_errors": ["Against measurements on small molecules, ωB97M-V missed three of our five marks. Its reaction enthalpies are off by 7 kJ/mol on average (8%) in 27 cases with no transition metal, which passed, and by 20 (24%) in 14 with one, which missed. Its 16 rates of abstraction are off threefold on average, which passed. Its 12 other rates are off twentyfold, and their changes between like cases by 106%, which missed. The worst are its only two of transition metals: Ti(NMe2)4 with NH3 is ten million times too slow, for no known reason, and Fe(CO)4 with H2, which changes spin, 20,000 times too fast. Its 20 activation energies are off by 7 kJ/mol (42%), which missed. In that order CCSD(T), which lacks that Ti case, is off by 6%, 16%, elevenfold, eightfold and 21%. Four more cases have no calculated rate. Nearly all the rates are of silanes and germanes, and none is of Mo, W, Ru, Rh or Ir, nor of an exchange between centres, a silylation, an addition to an oxo or a transfer of O.", "In 47 random cases with a rate, most of them small, a separate search from other random starts gave one over ten times higher in 1 (2%), by 300,000 times, and over ten times lower in 2.", "DFT refines only the potential's lowest saddle for a stage, unless that fails. ", "No site's model was checked against a measurement on a surface. So a small difference between two sites may be chance."], "molecules": {"Ru(chd)(CO)2": {"spin": "singlet", "charges_e": ["Ru +0.30"], "dipole_D": 2.56, "symmetry_number": 1}, "SiH3NHSiH3": {"spin": "singlet", "reacting_bonds": ["H–N 1.01 Å, order 0.91"], "dipole_D": 0.92, "symmetry_number": 2}, "RuH(N(SiH3)2)(chd)(CO)2": {"search": "This form is from a further search, which made its ligands change places. It's 12 kJ/mol under the first search's in ωB97M-V, from which the path was sought.", "spin": "singlet", "reacting_bonds": ["Ru–H 1.59 Å, order 0.85", "Ru–N 2.17 Å, order 0.43"], "charges_e": ["Ru +0.29"], "dipole_D": 3.64, "symmetry_number": 1}}, "the_parted_bond_in_the_product": "H–N 2.66 Å, order 0.00", "reaction_enthalpy_at_298_K_kJ_mol": {"ωB97M-V": -33.1, "PW6B95-D3(BJ)": -19.8, "PBE0-D3(BJ)": -21.5, "r²SCAN-D4": -28.4, "range": "13.3 kJ/mol, 52% of their mean size", "signs": "agree"}, "of_which_zero_point_kJ_mol": 0.6, "reaction_entropy_at_298_K_J_mol_K": -186.9, "ωB97M-V_reaction_free_energy_at_1_bar_kJ_mol": {"100 °C": 36.9, "200 °C": 55.8, "300 °C": 74.5, "400 °C": 93.1}, "paths": [{"whole_spin": "singlet", "tries": 256, "path": "The lowest found. A lower one may exist.", "stages": [{"saddle_between": "the reactants' complex and the product, by descents on the potential, whose saddle is like this one", "imaginary_mode_cm-1": "1071i", "enthalpy_over_the_free_reactants_at_298_K_kJ_mol": {"ωB97M-V": 51.4, "PW6B95-D3(BJ)": 63.1, "PBE0-D3(BJ)": 57.4, "r²SCAN-D4": 53.7, "range": "11.7 kJ/mol, 21% of their mean size", "signs": "agree"}, "of_which_zero_point_kJ_mol": -4.1, "entropy_at_298_K_J_mol_K": -200.7, "parting": ["H–N 1.59 Å, order 0.20"], "forming": ["Ru–H 1.60 Å, order 0.63", "Ru–N 2.18 Å, order 0.46"], "charge_on_the_first_reactants_atoms_e": 0.32, "structure_Å": "Ru 0.00 0.00 0.00; C 1.26 0.94 1.43; H 2.10 0.39 1.86; C -0.05 0.85 1.99; H -0.26 0.21 2.85; C -1.07 1.51 1.25; H -2.10 1.33 1.57; C -0.82 2.90 0.67; H -1.58 3.10 -0.11; H -0.98 3.65 1.46; C 0.60 3.01 0.08; H 1.17 3.80 0.60; H 0.56 3.31 -0.98; C 1.34 1.69 0.21; H 2.30 1.65 -0.31; C 1.37 -1.05 -0.81; O 2.29 -1.56 -1.26; C -0.79 0.74 -1.67; O -1.27 1.16 -2.61; Si -1.38 -2.70 -1.17; H -2.51 -3.67 -1.12; H -1.37 -2.08 -2.53; H -0.10 -3.45 -1.04; N -1.54 -1.55 0.08; H -0.19 -1.32 0.89; Si -2.97 -1.21 0.93; H -3.74 -0.05 0.38; H -3.87 -2.40 0.90; H -2.68 -0.88 2.36"}], "lowest_complexes_found": [{"what": "the reactants' complex", "enthalpy_over_the_free_reactants_at_298_K_kJ_mol": {"ωB97M-V": -124.9, "PW6B95-D3(BJ)": -111.1, "PBE0-D3(BJ)": -123.3, "r²SCAN-D4": -115.2, "range": "13.8 kJ/mol, 12% of their mean size", "signs": "agree"}, "entropy_at_298_K_J_mol_K": -198.1, "parting": ["H–N 1.01 Å, order 0.91"], "forming": ["Ru–H 4.38 Å, order 0.00", "Ru–N 3.49 Å, order 0.00"], "other_bonds_between_the_two": ["Ru–Si 2.40 Å, order 0.70", "Ru–H 1.64 Å, order 0.55"], "charge_on_the_first_reactants_atoms_e": 0.18}]}], "rates": {"°C": [100, 200, 300, 400], "log10_rate_constant_cm3_per_molecule_and_s": {"ωB97M-V": [-23.7, -22.2, -21.0, -20.2], "PW6B95-D3(BJ)": [-25.4, -23.4, -22.1, -21.1], "PBE0-D3(BJ)": [-24.6, -22.8, -21.6, -20.7], "r²SCAN-D4": [-24.1, -22.4, -21.3, -20.4], "range": [1.7, 1.2, 1.1, 0.9]}, "ωB97M-V_log10_chance_per_collision": [-14.2, -12.7, -11.6, -10.8], "ωB97M-V_limited_at_300_°C_by": "a saddle", "ωB97M-V_tunnelling_factor_at_the_highest_saddle": [2.2, 1.6, 1.4, 1.3]}, "doubts": ["Some of these results are doubtful; see the notes after them."], "notes_on_the_results": {"doubts": ["In the product the new group has bent back and binds the metal again (Ru–H 1.76 Å, order 0.38), which lowers its enthalpy and entropy. A surface may not allow that, unless it's by a neighbouring group of the site itself.", "In ωB97X-D3(BJ) RuH(N(SiH3)2)(chd)(CO)2 has a singlet form at least 12 kJ/mol lower, in which a new C–H bond has formed, so it may not last.", "On the potential the singlet saddle's descent towards the products stops in a strained form, about 25 kJ/mol over them. The way between the two wasn't sought, so the barrier may be higher.", "In the product an atom bridges the metal and a Si (Si–H 1.65 Å, order 0.54), which its formula doesn't show."]}, "run_times": ["search over shapes, conformers and spins, with the learned potential OrbMol-v2, 2 runs (10 to 19 atoms): 15 to 74 s each on 4 vCPUs (AMD EPYC).", "ωB97X-D3(BJ) relaxations and vibrations, and single points in four functionals, in PySCF (19 atoms): 1,998 s on 8 vCPUs (AMD EPYC).", "ωB97X-D3(BJ) relaxations and vibrations, and single points in four functionals, in PySCF (10 atoms): 154 s on 4 vCPUs (Intel Xeon).", "search over shapes, conformers and spins, with the learned potential OrbMol-v2 (29 atoms): 146 s on 16 vCPUs (Intel Xeon).", "ωB97X-D3(BJ) relaxations and vibrations, and single points in four functionals, in PySCF, 3 runs (29 atoms): 7,029 to 8,927 s each on 16 vCPUs (AMD EPYC).", "search for a reaction's path, with the learned potential OrbMol-v2, 3 runs (29 atoms): 1,406 to 2,533 s each on 16 vCPUs (AMD EPYC).", "ωB97X-D3(BJ) saddle search and vibrations, and single points in four functionals, in PySCF (29 atoms): 3,561 s on 16 vCPUs (AMD EPYC).", "ωB97X-D3(BJ) relaxation of a complex, its vibrations, and single points in four functionals, in PySCF (29 atoms): 6,732 s on 16 vCPUs (AMD EPYC).", "search for forms with the ligands in other places, with the learned potential OrbMol-v2 (29 atoms): 100 s on 4 vCPUs (Intel Xeon)."]}